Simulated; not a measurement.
{"material": "F-43m BeS(100) on R-3m CdCN₂(01-12)", "family": "junctions of semiconductors and insulators", "design": {"substrate": "CdCN2", "film": "BeS", "fit": 1}, "method": "One abrupt interface between two stoichiometric slabs in vacuum, at 0 K, with the film strained to the substrate. Indices are on the axes of each space group's standard setting. Each crystal was relaxed beforehand in r²SCAN+rVV10 in VASP. The learned potential PET-MAD ranked its faces and endings, and with D3 chose the arrangement, and but for magnetic metals and some other magnets set the film's thinning and inner displacements and each slab's far face, which DFT holds as they are. r²SCAN+rVV10 in our DFT code (PAW, 480 eV, dipole correction) relaxed up to 6 Å on each side of the interface, and the same atoms of each slab alone, for up to three pairs of endings. The values are those of the pair with the highest work of separation less the cost of its two cuts, which is the potential's less what the bare slabs gain in DFT. Band edges are those of the unstrained bulk crystals in HSE06, plus any spin–orbit shift from r²SCAN in VASP, lined up by the atoms' potentials in each slab's middle, and followed to the interface along any field there.", "check_against_measurements": {"summary": "The valence offsets were compared with published measurements on 103 pairs, whatever face was measured, and the conduction offsets on 40, many of them derived from measured gaps. They were 0.91 and 0.93 eV off (root mean square). Half of the valence offsets were within 0.38 eV, but 19 missed by over 1 eV, and the worst by 3.9 eV. Sorted afterwards, those with a face that is said to be made neutral by a partly filled plane, or with a warning of a field, did no better than predicting no change, and those with a gap of over 6 eV were about 1.2 eV off. The work and the dipole are unchecked. About a fifth of the library was added after this comparison: most of its magnets, ordered alloys and semimetals, every crystal of over 24 atoms, and those with Pr, Nd or a noble gas.", "properties": {"valence offset": {"bar": "missed, with a mean error in a change of 0.92 eV, against a bar of 0.35 and 1.76 for predicting no change", "least_change_taken_as_resolved": "0.95 eV"}, "conduction offset": {"bar": "missed, with a mean error in a change of 0.70 eV, against a bar of 0.35 and 1.42 for predicting no change", "least_change_taken_as_resolved": "0.95 eV"}}}, "known_limit": "Our DFT code often warns that a k-mesh, which is shifted off Γ, lacks the crystal's symmetry. For 107 bulk crystals with that warning, the HSE06 gaps were within 0.1 eV of VASP's. Its effect on the slabs is untested.", "warnings": ["Nothing tests how far the two crystals would react in time, or whether this interface could be grown. Other faces, endings or oxygen contents can give very different values."], "caution": "Some of these results are doubtful; see the notes after them.", "substrate": {"formula": "CdCN2", "space_group": "R-3m", "lattice_lengths_A": [3.533, 3.533, 14.586], "face": "(01-12)", "cells_in_the_ending": 1, "outer_planes_before_relaxing": "N, CdC at 0.5 Å, N at 1.0 Å, N at 2.8 Å", "on_the_relaxed_bare_face": "each element's outermost atom lies at a depth of 0.0 Å for N, 0.3 Å for C and 0.4 Å for Cd", "hse06_gap_eV": 3.6, "r2scan_rvv10_gap_without_spin_orbit_coupling_eV": 2.73, "spin_orbit_coupling_included": true, "bare_ionisation_energy_eV": 5.7, "bare_electron_affinity_eV": 2.11}, "film": {"formula": "BeS", "space_group": "F-43m", "lattice_lengths_A": [4.865, 4.865, 4.865], "face": "(100)", "cells_in_the_ending": 2, "outer_planes_before_relaxing": "Be, S₂ at 1.2 Å, Be₂ at 2.4 Å", "on_the_relaxed_bare_face": "each element's outermost atom lies at a depth of 0.0 Å for Be and 0.1 Å for S", "note": "The lattice lengths are the unstrained crystal's, and the bare levels the strained film's.", "hse06_gap_eV": 4.08, "r2scan_rvv10_gap_without_spin_orbit_coupling_eV": 3.53, "spin_orbit_coupling_included": false, "bare_ionisation_energy_eV": 6.97, "bare_electron_affinity_eV": 2.89}, "fit": "6 cells of BeS(100) on 4 of CdCN₂(01-12), with [011] along [2-1-10], in 74.5 Å² and 208 atoms; the film is strained by +2.7% and +2.2% in the plane and −2.1% along its normal", "values": {"valence_offset_eV": -0.66, "conduction_offset_eV": -0.18, "work_of_separation_J_per_m2": 0.95, "shortest_distance_across_A": 1.64, "interface_dipole_eV": 0.6, "alignment": "staggered (type II), with the lower conduction edge in BeS and the higher valence edge in CdCN₂"}, "standard_errors": {}, "definitions": {"valence_offset_eV": "The film's valence edge less the substrate's.", "conduction_offset_eV": "The film's conduction edge less the substrate's.", "work_of_separation_J_per_m2": "The energy to part the interface into two relaxed slabs, with the film still strained.", "shortest_distance_across_A": "The shortest distance between an atom of the substrate and one of the film.", "interface_dipole_eV": "How far joining raises the film's levels against the substrate's, from where a common vacuum level puts them."}, "search": ["the learned potential PET-MAD, with D3's dispersion, relaxed 32 placings of 2 pairs of endings, and has a work of separation of 0.96 J/m² for this one", "CdCN₂ ends, before relaxing and in one cell of its face, in N, CdC at 0.5 Å, N at 1.0 Å, N at 2.8 Å", "BeS(100) is made neutral by a partly filled outer plane, and ends, before relaxing and in 2 cells of its face, in Be, S₂ at 1.2 Å, Be₂ at 2.4 Å"], "other_endings": ["in the same DFT with BeS ending in S, Be₂ at 1.2 Å, S₂ at 2.4 Å, which ranks 0.83 J/m² behind: valence offset −3.17 eV, conduction offset −2.69 eV, dipole −0.21 eV and work of separation 0.24 J/m², with a bare ionisation energy of 8.66 eV for BeS and S–Cd nearest across (its joined cell's furthest atom, of Be, moved 0.45 Å)"], "bonding": "shortest distance across 1.64 Å (Be–N, the film's atom first); contacts within 1.17 times their covalent radii and 0.7 Å of both atoms' shortest: Be–N 2.7 per nm² at 1.64–1.67 Å, S–Cd 4.0 per nm² at 2.70–2.84 Å", "structure": {"cell_A": [[-7.066, 0.0, 0.0], [-3.533, -10.545, 0.0], [0.0, 0.0, 50.4]], "symbols": "N Cd C N N Cd C N N Cd C N N Cd C N N Cd C N N Cd C N N Cd C N N Cd C N N Cd C N N Cd C N N Cd C N N Cd C N N Cd C N N Cd C N N Cd C N N Cd C N N Cd C N N Cd C N N Cd C N N Cd C N N Cd C N N Cd C N N Cd C N N Cd C N N Cd C N N Cd C N N Cd C N N Cd C N Be S S Be Be S S Be Be S S Be Be S S Be Be S S Be Be S S Be Be S S Be Be S S Be Be S S Be Be S S Be Be S S Be Be S S Be Be S S Be Be S S Be Be S S Be Be S S Be Be S S Be Be S S Be Be S S Be Be S S Be Be S S Be Be S S Be Be S S Be Be S S Be", "substrate_atoms": 112, "positions_from_the_learned_potential_A": [[-5.3, -3.39, 6.82], [-7.06, -2.0, 7.22], [-5.3, -4.57, 7.14], [-5.3, -0.49, 7.47], [-3.53, -2.14, 9.58], [-5.3, -0.65, 9.91], [-7.07, -3.29, 9.98], [-7.06, -4.45, 10.39], [-5.3, -0.96, 12.27], [-7.07, -4.73, 12.75], [-5.3, -2.1, 12.75], [-5.3, -3.23, 13.22], [-3.53, -5.05, 15.09], [-5.3, -3.55, 15.57], [-7.07, -0.91, 15.57], [-7.07, -2.05, 16.05], [-5.3, -3.87, 17.92], [-7.07, -2.37, 18.39], [-5.3, -5.0, 18.39], [-5.3, -0.86, 18.87], [-3.53, -2.6, 20.78], [-5.28, -1.12, 21.29], [-7.09, -3.77, 21.13], [-7.1, -4.94, 21.47], [-5.3, -1.46, 23.71], [-7.06, -5.35, 23.75], [-5.32, -2.67, 23.96], [-5.34, -3.87, 24.16], [-1.76, -3.39, 6.82], [-3.53, -2.0, 7.22], [-1.76, -4.57, 7.14], [-1.76, -0.49, 7.47], [-7.07, -2.14, 9.58], [-1.77, -0.65, 9.91], [-3.53, -3.29, 9.98], [-3.53, -4.45, 10.39], [-1.77, -0.96, 12.27], [-3.53, -4.73, 12.75], [-1.77, -2.1, 12.75], [-1.77, -3.23, 13.22], [-7.07, -5.05, 15.09], [-1.77, -3.55, 15.57], [-3.53, -0.91, 15.57], [-3.53, -2.05, 16.05], [-1.77, -3.87, 17.92], [-3.53, -2.37, 18.39], [-1.77, -5.0, 18.39], [-1.77, -0.86, 18.87], [-7.07, -2.59, 20.77], [-1.77, -1.13, 21.23], [-3.52, -3.76, 21.21], [-3.51, -4.9, 21.65], [-1.79, -1.48, 23.86], [-3.5, -5.14, 24.15], [-1.67, -2.62, 24.26], [-1.55, -3.8, 24.65], [-5.3, -8.67, 6.82], [-7.06, -7.28, 7.22], [-5.3, -9.84, 7.14], [-5.3, -5.76, 7.47], [-3.53, -7.41, 9.58], [-5.3, -5.92, 9.91], [-7.07, -8.57, 9.98], [-7.06, -9.72, 10.39], [-5.3, -6.24, 12.27], [-7.07, -10.01, 12.75], [-5.3, -7.37, 12.75], [-5.3, -8.5, 13.22], [-3.53, -10.33, 15.09], [-5.3, -8.82, 15.57], [-7.07, -6.19, 15.57], [-7.07, -7.32, 16.05], [-5.3, -9.14, 17.92], [-7.07, -7.64, 18.39], [-5.3, -10.28, 18.39], [-5.3, -6.14, 18.87], [-3.54, -8.01, 20.72], [-5.26, -6.42, 21.09], [-7.04, -9.1, 21.29], [-6.98, -10.2, 21.84], [-5.38, -6.74, 23.28], [-7.11, -10.53, 24.24], [-5.15, -7.73, 23.93], [-4.88, -8.69, 24.64], [-8.83, -8.67, 6.82], [-3.53, -7.28, 7.22], [-8.83, -9.84, 7.14], [-8.83, -5.76, 7.47], [-7.07, -7.41, 9.58], [-8.83, -5.92, 9.91], [-3.53, -8.57, 9.98], [-3.53, -9.72, 10.39], [-8.83, -6.24, 12.27], [-3.53, -10.01, 12.75], [-8.83, -7.37, 12.75], [-8.83, -8.5, 13.22], [-7.07, -10.33, 15.09], [-8.83, -8.82, 15.57], [-3.53, -6.19, 15.57], [-3.53, -7.32, 16.05], [-8.83, -9.14, 17.92], [-3.53, -7.64, 18.39], [-8.83, -10.28, 18.39], [-8.83, -6.14, 18.87], [-7.09, -8.0, 20.74], [-8.88, -6.47, 21.17], [-3.55, -9.12, 21.24], [-3.56, -10.23, 21.76], [-8.93, -6.64, 23.49], [-7.01, -0.03, 24.2], [-8.86, -7.83, 23.85], [-8.82, -8.99, 24.17], [-7.17, -7.96, 43.58], [-5.3, -0.93, 43.46], [-1.98, -0.93, 43.46], [-8.94, -9.72, 42.24], [-5.4, -9.71, 42.23], [-7.17, -9.71, 41.03], [-3.64, -2.69, 41.03], [-7.17, -7.96, 39.84], [-3.64, -0.93, 39.85], [-5.41, -0.93, 38.67], [-1.87, -0.93, 38.67], [-8.94, -9.71, 37.48], [-5.41, -9.71, 37.48], [-7.17, -9.71, 36.29], [-3.64, -2.68, 36.29], [-7.17, -7.96, 35.1], [-3.64, -0.93, 35.1], [-5.41, -0.93, 33.91], [-1.87, -0.93, 33.91], [-8.94, -9.71, 32.72], [-5.41, -9.71, 32.72], [-7.17, -9.71, 31.53], [-3.64, -2.68, 31.53], [-7.17, -7.93, 30.32], [-3.63, -0.92, 30.44], [-5.32, -0.92, 29.18], [-1.92, -0.92, 29.21], [-8.9, -9.64, 27.98], [-5.4, -2.8, 27.97], [-7.11, -9.72, 26.81], [-3.63, -2.72, 26.85], [-3.63, -0.96, 27.68], [-7.17, -0.93, 43.58], [-1.76, -4.44, 43.46], [-5.52, -4.44, 43.46], [-1.87, -2.69, 42.24], [-5.4, -2.68, 42.23], [-7.17, -2.68, 41.03], [-7.17, -6.2, 41.03], [-7.17, -0.93, 39.84], [-7.17, -4.44, 39.85], [-1.87, -4.44, 38.67], [-5.41, -4.44, 38.67], [-1.87, -2.68, 37.48], [-5.41, -2.68, 37.48], [-7.17, -2.68, 36.29], [-7.17, -6.2, 36.29], [-7.17, -0.93, 35.1], [-7.17, -4.44, 35.1], [-1.87, -4.44, 33.91], [-5.41, -4.44, 33.91], [-1.87, -2.68, 32.72], [-5.41, -2.68, 32.72], [-7.17, -2.68, 31.53], [-7.17, -6.2, 31.53], [-7.16, -0.93, 30.39], [-7.19, -4.47, 30.31], [-1.9, -4.5, 29.15], [-5.42, -4.5, 29.16], [-1.86, -2.75, 28.01], [-8.98, -6.21, 27.81], [-7.16, -2.52, 26.94], [-7.26, -6.06, 26.57], [-7.72, -4.13, 26.01], [-3.64, -4.44, 43.58], [-5.3, -7.96, 43.46], [-9.05, -7.96, 43.46], [-5.41, -6.2, 42.24], [-8.94, -6.2, 42.23], [-3.64, -6.19, 41.03], [-3.64, -9.72, 41.03], [-3.64, -4.44, 39.84], [-3.64, -7.96, 39.85], [-5.41, -7.96, 38.67], [-8.94, -7.96, 38.67], [-5.41, -6.2, 37.48], [-8.94, -6.2, 37.48], [-3.64, -6.2, 36.29], [-3.64, -9.71, 36.29], [-3.64, -4.44, 35.1], [-3.64, -7.96, 35.1], [-5.41, -7.96, 33.91], [-8.94, -7.96, 33.91], [-5.41, -6.2, 32.72], [-8.94, -6.2, 32.72], [-3.64, -6.2, 31.53], [-3.64, -9.71, 31.53], [-3.65, -4.47, 30.32], [-3.65, -7.93, 30.3], [-5.42, -7.91, 29.11], [-8.93, -7.91, 29.13], [-5.5, -6.14, 27.8], [-5.35, -9.68, 27.99], [-3.72, -6.29, 26.6], [-3.56, -9.86, 26.91], [-4.03, -8.21, 25.95]], "relaxed_positions_A": [[-5.3, -3.39, 6.82], [-7.06, -2.0, 7.22], [-5.3, -4.57, 7.14], [-5.3, -0.49, 7.47], [-3.53, -2.14, 9.58], [-5.3, -0.65, 9.91], [-7.07, -3.29, 9.98], [-7.06, -4.45, 10.39], [-5.3, -0.96, 12.27], [-7.07, -4.73, 12.75], [-5.3, -2.1, 12.75], [-5.3, -3.23, 13.22], [-3.53, -5.05, 15.09], [-5.3, -3.55, 15.57], [-7.07, -0.91, 15.57], [-7.07, -2.05, 16.05], [-5.3, -3.87, 17.92], [-7.07, -2.37, 18.39], [-5.3, -5.0, 18.39], [-5.3, -0.86, 18.87], [-3.52, -2.6, 20.77], [-5.27, -1.12, 21.29], [-7.08, -3.77, 21.12], [-7.09, -4.95, 21.46], [-5.28, -1.45, 23.69], [-7.06, -5.34, 23.73], [-5.31, -2.67, 23.94], [-5.34, -3.86, 24.17], [-1.76, -3.39, 6.82], [-3.53, -2.0, 7.22], [-1.76, -4.57, 7.14], [-1.76, -0.49, 7.47], [-7.07, -2.14, 9.58], [-1.77, -0.65, 9.91], [-3.53, -3.29, 9.98], [-3.53, -4.45, 10.39], [-1.77, -0.96, 12.27], [-3.53, -4.73, 12.75], [-1.77, -2.1, 12.75], [-1.77, -3.23, 13.22], [-7.07, -5.05, 15.09], [-1.77, -3.55, 15.57], [-3.53, -0.91, 15.57], [-3.53, -2.05, 16.05], [-1.77, -3.87, 17.92], [-3.53, -2.37, 18.39], [-1.77, -5.0, 18.39], [-1.77, -0.86, 18.87], [-7.06, -2.59, 20.77], [-1.77, -1.14, 21.24], [-3.52, -3.76, 21.22], [-3.52, -4.89, 21.66], [-1.78, -1.49, 23.82], [-3.5, -5.15, 24.13], [-1.67, -2.62, 24.24], [-1.56, -3.8, 24.65], [-5.3, -8.67, 6.82], [-7.06, -7.28, 7.22], [-5.3, -9.84, 7.14], [-5.3, -5.76, 7.47], [-3.53, -7.41, 9.58], [-5.3, -5.92, 9.91], [-7.07, -8.57, 9.98], [-7.06, -9.72, 10.39], [-5.3, -6.24, 12.27], [-7.07, -10.01, 12.75], [-5.3, -7.37, 12.75], [-5.3, -8.5, 13.22], [-3.53, -10.33, 15.09], [-5.3, -8.82, 15.57], [-7.07, -6.19, 15.57], [-7.07, -7.32, 16.05], [-5.3, -9.14, 17.92], [-7.07, -7.64, 18.39], [-5.3, -10.28, 18.39], [-5.3, -6.14, 18.87], [-3.53, -8.01, 20.72], [-5.26, -6.42, 21.09], [-7.03, -9.1, 21.28], [-6.98, -10.2, 21.85], [-5.38, -6.75, 23.28], [-7.09, -10.5, 24.22], [-5.16, -7.75, 23.92], [-4.9, -8.71, 24.65], [-8.83, -8.67, 6.82], [-3.53, -7.28, 7.22], [-8.83, -9.84, 7.14], [-8.83, -5.76, 7.47], [-7.07, -7.41, 9.58], [-8.83, -5.92, 9.91], [-3.53, -8.57, 9.98], [-3.53, -9.72, 10.39], [-8.83, -6.24, 12.27], [-3.53, -10.01, 12.75], [-8.83, -7.37, 12.75], [-8.83, -8.5, 13.22], [-7.07, -10.33, 15.09], [-8.83, -8.82, 15.57], [-3.53, -6.19, 15.57], [-3.53, -7.32, 16.05], [-8.83, -9.14, 17.92], [-3.53, -7.64, 18.39], [-8.83, -10.28, 18.39], [-8.83, -6.14, 18.87], [-7.08, -8.01, 20.73], [-8.87, -6.46, 21.16], [-3.55, -9.12, 21.24], [-3.56, -10.24, 21.76], [-8.92, -6.64, 23.47], [-7.0, -0.02, 24.17], [-8.86, -7.83, 23.84], [-8.82, -8.98, 24.19], [-7.17, -7.96, 43.61], [-5.3, -0.93, 43.5], [-1.98, -0.93, 43.49], [-8.94, -9.72, 42.27], [-5.41, -9.72, 42.27], [-7.17, -9.71, 41.07], [-3.64, -2.69, 41.07], [-7.17, -7.96, 39.88], [-3.64, -0.93, 39.88], [-5.41, -0.93, 38.71], [-1.87, -0.93, 38.71], [-8.94, -9.72, 37.52], [-5.41, -9.72, 37.52], [-7.17, -9.72, 36.32], [-3.64, -2.69, 36.32], [-7.17, -7.96, 35.13], [-3.64, -0.93, 35.13], [-5.41, -0.93, 33.94], [-1.87, -0.93, 33.94], [-8.94, -9.72, 32.75], [-5.41, -9.72, 32.75], [-7.17, -9.72, 31.56], [-3.64, -2.69, 31.56], [-7.17, -7.94, 30.34], [-3.63, -0.93, 30.45], [-5.33, -0.92, 29.21], [-1.91, -0.93, 29.24], [-8.9, -9.63, 27.99], [-5.41, -2.81, 27.98], [-7.11, -9.73, 26.82], [-3.63, -2.73, 26.85], [-3.67, -0.97, 27.66], [-7.17, -0.93, 43.61], [-1.77, -4.45, 43.5], [-5.52, -4.45, 43.49], [-1.88, -2.69, 42.27], [-5.41, -2.69, 42.27], [-7.17, -2.68, 41.07], [-7.17, -6.21, 41.07], [-7.17, -0.93, 39.88], [-7.17, -4.45, 39.88], [-1.87, -4.45, 38.71], [-5.41, -4.45, 38.71], [-1.87, -2.69, 37.52], [-5.41, -2.69, 37.52], [-7.17, -2.69, 36.32], [-7.17, -6.2, 36.32], [-7.17, -0.93, 35.13], [-7.17, -4.45, 35.13], [-1.87, -4.45, 33.94], [-5.41, -4.45, 33.94], [-1.87, -2.69, 32.75], [-5.41, -2.69, 32.75], [-7.17, -2.69, 31.56], [-7.17, -6.2, 31.56], [-7.16, -0.93, 30.41], [-7.19, -4.48, 30.33], [-1.9, -4.5, 29.17], [-5.42, -4.51, 29.18], [-1.86, -2.74, 28.02], [-8.98, -6.22, 27.81], [-7.16, -2.53, 26.94], [-7.26, -6.07, 26.58], [-7.72, -4.14, 26.01], [-3.64, -4.45, 43.61], [-5.3, -7.96, 43.5], [-9.05, -7.96, 43.49], [-5.41, -6.21, 42.27], [-8.94, -6.2, 42.27], [-3.64, -6.2, 41.07], [-3.64, -9.72, 41.07], [-3.64, -4.45, 39.88], [-3.64, -7.96, 39.88], [-5.41, -7.96, 38.71], [-8.94, -7.96, 38.71], [-5.41, -6.2, 37.52], [-8.94, -6.2, 37.52], [-3.64, -6.2, 36.32], [-3.64, -9.72, 36.32], [-3.64, -4.45, 35.13], [-3.64, -7.96, 35.13], [-5.41, -7.96, 33.94], [-8.94, -7.96, 33.94], [-5.41, -6.2, 32.75], [-8.94, -6.2, 32.75], [-3.64, -6.2, 31.56], [-3.64, -9.72, 31.56], [-3.65, -4.47, 30.34], [-3.65, -7.93, 30.32], [-5.42, -7.91, 29.13], [-8.93, -7.91, 29.15], [-5.5, -6.14, 27.8], [-5.35, -9.69, 28.0], [-3.72, -6.3, 26.59], [-3.57, -9.87, 26.92], [-4.02, -8.22, 25.94]], "largest_force_eV_per_A": 0.058}, "notes_on_the_results": {"warnings": ["BeS's bare levels, and so the dipole, are those of its partly filled plane, and may be far from a real surface's. So may the line-up, where the crystals hardly bond.", "The joined cell has rearranged, moving an atom of Be in BeS by 2.1 Å, and another search could end elsewhere."]}, "run_times": ["structure search with the learned potential PET-MAD and D3 (208 atoms): 555 s on 16 vCPUs (Intel Xeon).", "r²SCAN+rVV10 potentials and edges of a bulk crystal in our DFT code, 2 runs (2 to 4 atoms): 4 s each on 16 vCPUs (AMD EPYC).", "HSE06 band edges of a bulk crystal in our DFT code, 2 runs (2 to 4 atoms): 6 s each on 16 vCPUs (AMD EPYC).", "r²SCAN+rVV10 relaxation of a slab in our DFT code, 5 runs (96 to 208 atoms): 52 to 691 s each on 16 vCPUs (Intel Xeon).", "r²SCAN+rVV10 single point of a slab in our DFT code, 5 runs (96 to 208 atoms): 30 to 186 s each on 16 vCPUs (AMD EPYC, Intel Xeon)."]}